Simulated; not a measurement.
{"series": "Core-level shifts of Li in wurtzite ZnO", "what_changes": "its site, its partner and the charge", "about": "These values are gathered from the members' own records, and the series may have further members that aren't given here. A pair of members is compared in the methods that have both. The methods disagree on it if two put it in opposite orders, each by more than any stated margin, and it's otherwise too close to tell if one is within that margin. Signs are counted likewise. A percentage is null where the mean size is within the margin. Agreement between methods doesn't show that they're right.", "quantities": [{"quantity": "its Li 1s shift, against the line of Li_Zn(-1) in the same crystal, in eV", "methods_and_checks": ["Each is a ΔSCF shift in VASP, with a whole core hole, on r²SCAN's structure in a cell of 140 sites, and is positive for a higher binding energy. A small v is a vacancy. This method missed its lab check: r²SCAN's shifts of hosts' atoms were a mean 56% off those measured for the same bonds at surfaces, at interfaces and in films, mostly too large at charged defects and too small at neutral ones, and its shifts of guests were 89% off. That of Si–H in silicon had the wrong sign, and no metal's line was checked."], "members": [{"member": "Ag_Zn–Li_i(0)", "note": "The Li has 3 O at 1.84 to 1.98 Å, 5 Zn at 2.42 to 2.64 Å and 1 Ag at 2.51 Å.", "r²SCAN": 1.75, "HSE06": 1.82, "PBEsol": 1.53}, {"member": "Al_Zn–Li_Zn(0)", "note": "The Li has 4 O at 1.94 to 2.10 Å.", "r²SCAN": 0.59, "HSE06": 0.61, "PBEsol": 0.56}, {"member": "Cu_Zn–Li_i(0)", "note": "The Li has 4 O at 1.86 to 2.17 Å, 1 Cu at 2.20 Å and 3 Zn at 2.44 to 2.61 Å.", "r²SCAN": 0.94, "HSE06": 0.96, "PBEsol": 0.82}, {"member": "F_O–Li_Zn(0)", "note": "The Li has 3 O at 1.92 to 1.93 Å and 1 F at 2.12 Å.", "r²SCAN": 0.9, "HSE06": 0.95, "PBEsol": 0.86}, {"member": "Ga_Zn–Li_Zn(0)", "note": "The Li has 4 O at 1.95 to 2.06 Å.", "r²SCAN": 0.53, "HSE06": 0.55, "PBEsol": 0.51}, {"member": "In_Zn–Li_Zn(0)", "note": "The Li has 4 O at 1.94 to 2.00 Å.", "r²SCAN": 0.48, "HSE06": 0.5, "PBEsol": 0.45}, {"member": "Li_Zn–H_i(0)", "note": "The Li has 4 O at 1.87 to 2.28 Å and 3 Zn at 2.61 Å.", "r²SCAN": 0.82, "HSE06": 0.83, "PBEsol": 0.76}, {"member": "Li_Zn–Li_i(0), its first Li", "note": "The Li has 3 O at 1.81 to 1.96 Å, 1 Li at 2.07 Å and 4 Zn at 2.58 to 2.67 Å.", "r²SCAN": 1.64, "HSE06": 1.69, "PBEsol": 1.5}, {"member": "Li_Zn–Li_i(0), its second Li", "note": "The Li has 4 O at 1.82 to 2.04 Å, 1 Li at 2.07 Å and 3 Zn at 2.45 to 2.54 Å.", "r²SCAN": 1.16, "HSE06": 1.16, "PBEsol": 1.07}, {"member": "Li_Zn–Mg_Zn(-1)", "note": "The Li has 4 O at 1.97 to 1.98 Å.", "r²SCAN": 0.01, "HSE06": 0.01, "PBEsol": 0.01}, {"member": "Li_Zn–S_O(-1)", "note": "The Li has 3 O at 1.93 to 1.94 Å and 1 S at 2.27 Å.", "r²SCAN": -0.08, "HSE06": -0.11, "PBEsol": -0.1}, {"member": "Li_Zn–Si_Zn(+1)", "note": "The Li has 4 O at 1.92 to 2.22 Å.", "r²SCAN": 1.13, "HSE06": 1.17, "PBEsol": 1.09}, {"member": "Li_Zn–Sn_Zn(+1)", "note": "The Li has 4 O at 1.91 to 2.07 Å.", "r²SCAN": 1.03, "HSE06": 1.07, "PBEsol": 0.98}, {"member": "Li_Zn–v_O(+1)", "note": "The Li has 3 O at 1.87 to 1.88 Å.", "r²SCAN": 1.26, "HSE06": 1.32, "PBEsol": 1.23}, {"member": "Li_Zn–v_O(-1)", "note": "The Li has 3 O at 1.90 to 1.91 Å.", "r²SCAN": 0.5, "HSE06": 0.49, "PBEsol": 0.47}, {"member": "Li_i(+1)", "note": "The Li has 3 O at 1.92 Å and 6 Zn at 2.40 to 2.48 Å.", "r²SCAN": 2.65, "HSE06": 2.71, "PBEsol": 2.38}, {"member": "Mg_Zn–Li_i(+1)", "note": "The Li has 3 O at 1.92 to 1.93 Å and 6 Zn at 2.39 to 2.48 Å.", "r²SCAN": 2.65, "HSE06": 2.71, "PBEsol": 2.37}, {"member": "N_O–Li_i(0)", "note": "The Li has 2 O at 1.91 Å, 1 N at 1.93 Å and 6 Zn at 2.40 to 2.41 Å.", "r²SCAN": 1.57, "HSE06": 1.57, "PBEsol": 1.39}, {"member": "Na_Zn–Li_i(0)", "note": "The Li has 3 O at 1.87 to 1.94 Å, 1 Na at 2.41 Å and 5 Zn at 2.43 to 2.52 Å.", "r²SCAN": 2.02, "HSE06": 2.08, "PBEsol": 1.82}, {"member": "S_O–Li_i(+1)", "note": "The Li has 3 O at 1.93 to 1.94 Å, 6 Zn at 2.42 to 2.50 Å and 1 S at 2.57 Å.", "r²SCAN": 2.56, "HSE06": 2.6, "PBEsol": 2.29}], "agreement": {"margin": 0.1, "all methods": {"on_each_member's_sign": {"agree": 18, "disagree": 0, "too_close_to_tell": 2}, "on_each_pair's_order": {"agree": 171, "disagree": 0, "too_close_to_tell": 19}}, "HSE06 against r²SCAN": {"on_each_member's_sign": {"agree": 18, "disagree": 0, "too_close_to_tell": 2}, "on_each_pair's_order": {"agree": 173, "disagree": 0, "too_close_to_tell": 17}, "mean_difference": 0.029, "mean_absolute_difference_as_percent_of_the_mean_size": 2.7, "mean_absolute_difference_in_changes_between_members_as_percent_of_their_mean_size": 3.5}, "PBEsol against r²SCAN": {"on_each_member's_sign": {"agree": 18, "disagree": 0, "too_close_to_tell": 2}, "on_each_pair's_order": {"agree": 171, "disagree": 0, "too_close_to_tell": 19}, "mean_difference": -0.106, "mean_absolute_difference_as_percent_of_the_mean_size": 8.7, "mean_absolute_difference_in_changes_between_members_as_percent_of_their_mean_size": 11.4}}}]}